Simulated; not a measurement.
{"series": "Ordered monolayers: R–PO(OH)₂ → RPO₃H* + ½ H₂; bare W(110); 3.54 molecules per nm²", "what_changes": "the tail", "about": "These values are gathered from the members' own records, and the series may have further members that aren't given here. A pair of members is compared in the methods that have both. The methods disagree on it if two put it in opposite orders, each by more than any stated margin, and it's otherwise too close to tell if one is within that margin. Signs are counted likewise. A percentage is null where the mean size is within the margin. Agreement between methods doesn't show that they're right.", "quantities": [{"quantity": "the energy of the equation, per molecule, in eV", "methods_and_checks": ["Plane-wave PAW DFT in VASP 6.6.1, at 0 K with no vibrations. rev-vdW-DF2 relaxed the structures, and r²SCAN+rVV10, optB88-vdW and BEEF-vdW are single points on those. These calculations missed our marks against measured monolayers, as their changes of work function are off by 69 to 87%, mostly too negative, and their energies are unchecked. A second, harder search of 55 random layers found a packing over 0.1 eV lower for 3 of them, by up to 0.3 eV (16%). It moved their changes of work function, which depend strongly on the packing, by about 0.14 eV (12%) on average, and by up to 1.6 eV."], "members": [{"member": "R = ethyl", "rev-vdW-DF2": -2.81, "r²SCAN+rVV10": -3.03, "optB88-vdW": -2.98, "BEEF-vdW": -2.34}, {"member": "R = butyl", "rev-vdW-DF2": -2.94, "r²SCAN+rVV10": -3.15, "optB88-vdW": -3.16, "BEEF-vdW": -2.44}, {"member": "R = 1H,1H,2H,2H-perfluorohexyl", "rev-vdW-DF2": -2.93, "r²SCAN+rVV10": -3.24, "optB88-vdW": -3.28, "BEEF-vdW": -2.59}, {"member": "R = pentafluorophenyl", "rev-vdW-DF2": -2.99, "r²SCAN+rVV10": -3.22, "optB88-vdW": -3.24, "BEEF-vdW": -2.58}, {"member": "R = phenyl", "note": "A ring has leant over, and binds the metal through its own carbons, so its values are unlike an upright layer's, which in BEEF-vdW is often the lower.", "rev-vdW-DF2": -3.64, "r²SCAN+rVV10": -3.9, "optB88-vdW": -3.65, "BEEF-vdW": -2.65}, {"member": "R = benzyl", "rev-vdW-DF2": -3.07, "r²SCAN+rVV10": -3.32, "optB88-vdW": -3.29, "BEEF-vdW": -2.41}, {"member": "R = octyl", "rev-vdW-DF2": -3.26, "r²SCAN+rVV10": -3.46, "optB88-vdW": -3.62, "BEEF-vdW": -2.76}, {"member": "R = 1H,1H,2H,2H-perfluorodecyl", "rev-vdW-DF2": -3.21, "r²SCAN+rVV10": -3.45, "optB88-vdW": -3.83, "BEEF-vdW": -3.13}, {"member": "R = 11-aminoundecyl", "rev-vdW-DF2": -3.62, "r²SCAN+rVV10": -3.83, "optB88-vdW": -4.11, "BEEF-vdW": -2.99}, {"member": "R = 11-hydroxyundecyl", "rev-vdW-DF2": -3.62, "r²SCAN+rVV10": -3.83, "optB88-vdW": -4.1, "BEEF-vdW": -3.06}, {"member": "R = undec-10-enyl", "rev-vdW-DF2": -3.5, "r²SCAN+rVV10": -3.71, "optB88-vdW": -3.95, "BEEF-vdW": -2.9}, {"member": "R = undecyl", "rev-vdW-DF2": -3.5, "r²SCAN+rVV10": -3.69, "optB88-vdW": -3.96, "BEEF-vdW": -2.97}, {"member": "R = 12,12,12-trifluorododecyl", "rev-vdW-DF2": -3.61, "r²SCAN+rVV10": -3.83, "optB88-vdW": -4.13, "BEEF-vdW": -3.11}, {"member": "R = biphenyl-4-yl", "rev-vdW-DF2": -3.33, "r²SCAN+rVV10": -3.56, "optB88-vdW": -3.7, "BEEF-vdW": -2.79}, {"member": "R = dodecyl", "rev-vdW-DF2": -3.59, "r²SCAN+rVV10": -3.78, "optB88-vdW": -4.09, "BEEF-vdW": -3.06}, {"member": "R = octadecyl", "rev-vdW-DF2": -4.11, "r²SCAN+rVV10": -4.27, "optB88-vdW": -4.8, "BEEF-vdW": -3.53}], "agreement": {"margin": 0.1, "all methods": {"on_each_member's_sign": {"agree": 16, "disagree": 0}, "on_each_pair's_order": {"agree": 80, "disagree": 11, "too_close_to_tell": 29}}, "r²SCAN+rVV10 against rev-vdW-DF2": {"on_each_member's_sign": {"agree": 16, "disagree": 0}, "on_each_pair's_order": {"agree": 100, "disagree": 0, "too_close_to_tell": 20}, "mean_difference": -0.221, "mean_absolute_difference_as_percent_of_the_mean_size": 6.6, "mean_absolute_difference_in_changes_between_members_as_percent_of_their_mean_size": 9.2}, "optB88-vdW against rev-vdW-DF2": {"on_each_member's_sign": {"agree": 16, "disagree": 0}, "on_each_pair's_order": {"agree": 94, "disagree": 4, "too_close_to_tell": 22}, "mean_difference": -0.385, "mean_absolute_difference_as_percent_of_the_mean_size": 11.5, "mean_absolute_difference_in_changes_between_members_as_percent_of_their_mean_size": 50.7}, "BEEF-vdW against rev-vdW-DF2": {"on_each_member's_sign": {"agree": 16, "disagree": 0}, "on_each_pair's_order": {"agree": 80, "disagree": 10, "too_close_to_tell": 30}, "mean_difference": 0.526, "mean_absolute_difference_as_percent_of_the_mean_size": 15.7, "mean_absolute_difference_in_changes_between_members_as_percent_of_their_mean_size": 46.2}}}, {"quantity": "the change of work function, in eV", "methods_and_checks": ["Plane-wave PAW DFT in VASP 6.6.1, at 0 K with no vibrations. rev-vdW-DF2 relaxed the structures, and r²SCAN+rVV10, optB88-vdW and BEEF-vdW are single points on those. These calculations missed our marks against measured monolayers, as their changes of work function are off by 69 to 87%, mostly too negative, and their energies are unchecked. A second, harder search of 55 random layers found a packing over 0.1 eV lower for 3 of them, by up to 0.3 eV (16%). It moved their changes of work function, which depend strongly on the packing, by about 0.14 eV (12%) on average, and by up to 1.6 eV."], "members": [{"member": "R = ethyl", "rev-vdW-DF2": -2.09, "r²SCAN+rVV10": -2.23, "optB88-vdW": -2.05, "BEEF-vdW": -2.0}, {"member": "R = butyl", "rev-vdW-DF2": -2.24, "r²SCAN+rVV10": -2.38, "optB88-vdW": -2.21, "BEEF-vdW": -2.16}, {"member": "R = 1H,1H,2H,2H-perfluorohexyl", "rev-vdW-DF2": -1.02, "r²SCAN+rVV10": -1.16, "optB88-vdW": -0.97, "BEEF-vdW": -0.88}, {"member": "R = pentafluorophenyl", "rev-vdW-DF2": -1.17, "r²SCAN+rVV10": -1.4, "optB88-vdW": -1.11, "BEEF-vdW": -1.03}, {"member": "R = phenyl", "note": "A ring has leant over, and binds the metal through its own carbons, so its values are unlike an upright layer's, which in BEEF-vdW is often the lower.", "rev-vdW-DF2": -0.31, "r²SCAN+rVV10": -0.38, "optB88-vdW": -0.25, "BEEF-vdW": -0.18}, {"member": "R = benzyl", "rev-vdW-DF2": -2.55, "r²SCAN+rVV10": -2.7, "optB88-vdW": -2.53, "BEEF-vdW": -2.45}, {"member": "R = octyl", "rev-vdW-DF2": -2.16, "r²SCAN+rVV10": -2.3, "optB88-vdW": -2.12, "BEEF-vdW": -2.08}, {"member": "R = 1H,1H,2H,2H-perfluorodecyl", "rev-vdW-DF2": -0.15, "r²SCAN+rVV10": -0.25, "optB88-vdW": -0.11, "BEEF-vdW": -0.04}, {"member": "R = 11-aminoundecyl", "rev-vdW-DF2": -2.66, "r²SCAN+rVV10": -2.8, "optB88-vdW": -2.62, "BEEF-vdW": -2.57}, {"member": "R = 11-hydroxyundecyl", "rev-vdW-DF2": -1.93, "r²SCAN+rVV10": -2.08, "optB88-vdW": -1.9, "BEEF-vdW": -1.85}, {"member": "R = undec-10-enyl", "rev-vdW-DF2": -1.99, "r²SCAN+rVV10": -2.12, "optB88-vdW": -1.96, "BEEF-vdW": -1.92}, {"member": "R = undecyl", "rev-vdW-DF2": -2.03, "r²SCAN+rVV10": -2.18, "optB88-vdW": -2.0, "BEEF-vdW": -1.96}, {"member": "R = 12,12,12-trifluorododecyl", "rev-vdW-DF2": -1.37, "r²SCAN+rVV10": -1.51, "optB88-vdW": -1.33, "BEEF-vdW": -1.29}, {"member": "R = biphenyl-4-yl", "rev-vdW-DF2": -2.17, "r²SCAN+rVV10": -2.34, "optB88-vdW": -2.14, "BEEF-vdW": -2.1}, {"member": "R = dodecyl", "rev-vdW-DF2": -2.14, "r²SCAN+rVV10": -2.28, "optB88-vdW": -2.1, "BEEF-vdW": -2.06}, {"member": "R = octadecyl", "rev-vdW-DF2": -2.14, "r²SCAN+rVV10": -2.28, "optB88-vdW": -2.1, "BEEF-vdW": -2.06}], "agreement": {"margin": 0.3, "all methods": {"on_each_member's_sign": {"agree": 14, "disagree": 0, "too_close_to_tell": 2}, "on_each_pair's_order": {"agree": 79, "disagree": 0, "too_close_to_tell": 41}}, "r²SCAN+rVV10 against rev-vdW-DF2": {"on_each_member's_sign": {"agree": 15, "disagree": 0, "too_close_to_tell": 1}, "on_each_pair's_order": {"agree": 80, "disagree": 0, "too_close_to_tell": 40}, "mean_difference": -0.142, "mean_absolute_difference_as_percent_of_the_mean_size": 8.1, "mean_absolute_difference_in_changes_between_members_as_percent_of_their_mean_size": 3.8}, "optB88-vdW against rev-vdW-DF2": {"on_each_member's_sign": {"agree": 14, "disagree": 0, "too_close_to_tell": 2}, "on_each_pair's_order": {"agree": 81, "disagree": 0, "too_close_to_tell": 39}, "mean_difference": 0.0387, "mean_absolute_difference_as_percent_of_the_mean_size": 2.2, "mean_absolute_difference_in_changes_between_members_as_percent_of_their_mean_size": 1.5}, "BEEF-vdW against rev-vdW-DF2": {"on_each_member's_sign": {"agree": 14, "disagree": 0, "too_close_to_tell": 2}, "on_each_pair's_order": {"agree": 80, "disagree": 0, "too_close_to_tell": 40}, "mean_difference": 0.0931, "mean_absolute_difference_as_percent_of_the_mean_size": 5.3, "mean_absolute_difference_in_changes_between_members_as_percent_of_their_mean_size": 3.2}}}]}